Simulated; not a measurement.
{"formula": "BaAl2SiS6", "space_group": "P1", "property": "Bader charges", "method": {"name": "r²SCAN, with Bader's analysis of the density", "program": "our DFT code", "known_error": "In our tests on over 100 crystals, our DFT code's and VASP's mean charges of an element differed by 0.01 e in the median, and by about 0.3 e at most, in perchlorates, where our DFT code's match a calculation with all the electrons."}, "notes": ["Sites are numbered by element in the order of the structure's list, and are given only where an element's atoms differ by 0.05 e or more.", "A Bader charge is not an oxidation state: in a salt it's usually smaller, and in an alloy it also counts how the atoms share the space.", "Our own script averages the atoms' charges, and gives any maximum of the density on a bond between two like atoms of a non-metal or metalloid to those atoms.", "The remaining notes are on the crystal's structure and ground state.", "The gap in r²SCAN is typically 20 to 30% too narrow, by our tests."], "values": {"mean_charges_e": {"Ba": 1.6, "Al": 2.34, "Si": 2.7, "S": -1.5}, "charges_of_unlike_sites_e": {"S1": -1.47, "S2": -1.47, "S3": -1.48, "S4": -1.55, "S5": -1.47, "S6": -1.55}, "mean_basin_volumes_Å3": {"Ba": 28.5, "Al": 5.2, "Si": 5.6, "S": 31.2}}, "structure": {"cell": {"a": 6.157, "b": 6.241, "c": 6.398, "alpha": 99.28, "beta": 103.82, "gamma": 98.17}, "sites": [["Ba", "1a", 0, 0, 0], ["Al", "1a", 0.5247, 0.3865, 0.8238], ["Al", "1a", 0.7869, 0.5255, 0.4163], ["Si", "1a", 0.3699, 0.8133, 0.556], ["S", "1a", 0.1092, 0.5936, 0.2998], ["S", "1a", 0.2458, 0.1172, 0.5817], ["S", "1a", 0.4219, 0.7231, 0.8681], ["S", "1a", 0.5653, 0.2629, 0.1372], ["S", "1a", 0.6788, 0.858, 0.4637], ["S", "1a", 0.8582, 0.4332, 0.7454]], "relaxed_in": "r²SCAN", "starting_structure": "a guess, made by putting other elements into another crystal's structure, and relaxing or resizing it with learned potentials"}, "ground_state": {"method": "r²SCAN", "program": "our DFT code", "energy_above_hull_meV_per_atom": 0, "magnetic_order": "none"}, "run_times": {"this_property": ["Our DFT code, r²SCAN single point with Bader charges (10 atoms, 180 k-points): 11 s on 16 vCPUs (AMD EPYC)."]}}